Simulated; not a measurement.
{"interface": "coincidence interface of Si-terminated CoSi2(111) with N-terminated wurtzite AlN(000-1)", "series": ["Clean interfaces of Si-terminated CoSi2(111) with liners and caps", "Clean interfaces of conductors with N-terminated wurtzite AlN(000-1)"], "method": "Plane-wave PAW r²SCAN in our DFT code, at 0 K, with a smooth cutoff centred on 510 eV. The cell is a superlattice of 212 atoms and 110 Å², with no vacuum. The wire, CoSi2, has its own lattice, and its partner is strained to fit. The atoms and the period were relaxed with 2×2 k-points in the plane and 0.25 eV of Gaussian smearing. The works are from single points with 4×4 k-points and 0.2 eV, extrapolated to no smearing, each with a search for lower electronic states, magnetic ones included. The superlattice's k-points are staggered along z on purpose, for which our DFT code can warn of an asymmetric mesh. A parted cell has 13 Å of vacuum and a dipole correction, and was shaken and relaxed, with the atoms at the superlattice's second interface held. No reconstruction of a bare face was searched for. r²SCAN+rVV10, PBEsol and RPBE are single points on those structures, scaled to their own volumes of CoSi2.", "search": "The learned potentials PET-MAD-XS and PET-MAD proposed forms of a slab, in three independent searches. They made 112 relaxations and 176 short anneals, over translations of one crystal and over the number of CoSi2 formula units at the interface. DFT's low forms then had 12 anneals of 20 ps on another learned potential. The orientation and the partner's termination were chosen, and not searched. The interface was kept sharp, so mixing and reaction weren't tried. The wire's termination was chosen too, and it kept its formula, though a real interface may be richer in one of its elements. r²SCAN relaxed 14 of the forms. The lowest (on the finer mesh, where several were close), or a more symmetric one within 0.03 eV of it, was closed into the superlattice, whose second interface is as cut. That was relaxed again when shaken. Nothing there was over 0.05 eV lower.", "known_errors": "On the same structures of nine interfaces with small repeats and no magnetic metal, two of them with compound wires, VASP's r²SCAN (with rVV10 for one), on other k-points, gave works of separation within 0.05 J/m², and within 1.4%, of our DFT code's. In 12 interfaces with elemental wires that were drawn at random, and in five on SiO2, further anneals of twice the length, from another seed, found no form over 0.05 eV lower. No conductor's thickness was tested. A real liner is often amorphous, off its formula, oxidised or mixed with the wire, and a small cell has no widely spaced misfit dislocations.", "lab_check": "This sort missed its lab check, of works of adhesion. Differences between pairs were off by 1.35 J/m², or 143% of their measured size. Ours was the weakest of the one to three interfaces that we calculated for a pair. Those are at 0 K, and their bare faces can be far more reactive than real ones, while most measurements were made hot.", "doubts": ["Some of these results are doubtful; see the notes after them."], "works": {"about": "The work of adhesion parts the two materials, and leaves a perfect face of CoSi2, for which any atoms come from or go to its bulk. Where the interface had moved the partner's atoms far, its face was also relaxed as cut, and the lower one counts. The work of separation leaves each face with the atoms that it had at the interface, in the nearest minimum, which needn't be their lowest. The last work parts the wire itself, and leaves its 27 nearest atoms in the cell on the partner, in the nearest minimum.", "work_of_adhesion_J_m2": {"r²SCAN": 3.28, "r²SCAN+rVV10": 3.73, "PBEsol": 3.56, "RPBE": 2.67}, "work_of_separation_J_m2": {"r²SCAN": 3.28, "r²SCAN+rVV10": 3.73, "PBEsol": 3.56, "RPBE": 2.67}, "work_of_parting_within_the_wire_J_m2": {"r²SCAN": 2.78, "r²SCAN+rVV10": 3.26, "PBEsol": 3.02, "RPBE": 2.19}, "with_a_thicker_partner": {"about": "The change in r²SCAN's work of adhesion, on the relaxations' mesh, when the partner's middle is repeated and both cells are relaxed again.", "changes": [{"partner_thickness_A": 20.1, "J_m2": 0.07, "percent": 2.1}]}, "weaker_cut_by_the_works_of_separation_and_of_parting": {"within the wire": ["r²SCAN", "r²SCAN+rVV10", "PBEsol", "RPBE"]}}, "r²SCAN": {"surface_cells_of_wire_and_partner": [9, 13], "angle_between_their_shortest_lattice_vectors_deg": 13.9, "wire_strain_percent": 0, "partner_principal_strains_percent": [0.7, 0.7], "wire_thickness_A": 12.4, "partner_thickness_A": 10.2, "wire_atoms_in_a_full_layer": 27, "wire_atoms_added_at_the_interface": 0, "wires_outer_layers": [{"atoms": 27, "spacing_from_the_partners_first_layer_A": 2.49}], "pairs_across_the_interface": {"Co-Al": {"shortest_A": 2.85, "within_2.96_A": {"pairs_per_nm2": 0.9, "mean_A": 2.85}}, "Co-N": {"shortest_A": 2.1, "within_2.36_A": {"pairs_per_nm2": 2.7, "mean_A": 2.16}}, "Si-Al": {"shortest_A": 2.71, "within_2.78_A": {"pairs_per_nm2": 5.4, "mean_A": 2.74}}, "Si-N": {"shortest_A": 1.81, "within_2.18_A": {"pairs_per_nm2": 9.1, "mean_A": 1.85}}}, "a_layer_of_the_wire": "It has 3 planes, over which its values are means. The outermost plane is 1.77 Å from the partner's first layer.", "layers": {"the wire's first layer": {"Co": {"atoms": 9, "bader_charge_e": -0.77, "hirshfeld_moment_muB": 0.08, "range_of_heights_A": 1.03}, "Si": {"atoms": 18, "bader_charge_e": 0.74, "hirshfeld_moment_muB": 0.0, "range_of_heights_A": 1.87}}, "the partner's first layer": {"N": {"atoms": 13, "bader_charge_e": -2.42, "hirshfeld_moment_muB": 0.0, "range_of_heights_A": 0.33}}, "the wire's middle": {"Co": {"atoms": 13, "bader_charge_e": -1.15, "hirshfeld_moment_muB": 0.0}, "Si": {"atoms": 18, "bader_charge_e": 0.53, "hirshfeld_moment_muB": 0.0}}, "the partner's middle": {"Al": {"atoms": 26, "bader_charge_e": 2.5, "hirshfeld_moment_muB": 0.0}, "N": {"atoms": 26, "bader_charge_e": -2.5, "hirshfeld_moment_muB": 0.0}}}, "work_functions_of_the_bare_faces_eV": {"wire": 5.22}, "sum_of_the_sizes_of_the_atoms_moments_muB": {"joined": 0.9, "parted between the materials": 8.0, "parted within the wire": 4.6}, "with_more_or_fewer_of_the_wires_atoms": {"about": "These are on the relaxations' mesh, with atoms taken from or given to bulk CoSi2. The search's slabs have only about 8 Å of the wire, with a free face, and could slide and rebuild.", "lowest_slab_found_by_atoms_added_eV": {"0": 0.0, "+12": 2.1}}}, "structure": {"about": "The superlattice's repeat, relaxed in r²SCAN, in Å. The interface is at z = 11.30, with the wire below it, and x is the wire's [-101].", "cell": [[11.276, 0.0, 0.0], [-5.638, 9.765, 0.0], [-1.147, 0.171, 22.609]], "atoms": ["Co 3.284 9.759 0.373", "Co -2.417 6.636 0.377", "Co 5.113 6.554 0.401", "Co 1.336 0.037 0.411", "Co 5.090 0.062 0.425", "Co -0.554 3.274 0.433", "Co 3.143 3.246 0.444", "Co 6.971 3.286 0.582", "Si -0.534 5.492 1.172", "Si 3.195 5.456 1.185", "Si 1.358 8.713 1.197", "Si 6.989 5.485 1.274", "Si 8.859 2.172 1.307", "Si 5.119 8.709 1.316", "Si -2.420 8.757 1.317", "Si 5.070 2.213 1.343", "Si 1.305 2.182 1.351", "Si 1.347 6.563 2.719", "Si -2.424 6.576 2.747", "Si 8.865 0.027 2.750", "Si 5.096 6.565 2.757", "Si -0.535 3.266 2.776", "Si 5.087 0.049 2.777", "Si 1.338 0.033 2.794", "Si 3.199 3.259 2.805", "Si 6.969 3.275 2.850", "Co -0.510 5.480 3.435", "Co 3.199 5.472 3.446", "Co 1.336 8.719 3.479", "Co 6.968 5.488 3.519", "Co 8.874 2.168 3.572", "Co -2.415 8.732 3.585", "Co 5.087 8.736 3.592", "Co 5.079 2.181 3.636", "Co 1.324 2.171 3.640", "Si -2.402 4.388 4.183", "Si 5.078 4.396 4.286", "Si 1.342 4.374 4.300", "Si -0.529 7.639 4.306", "Si 3.203 7.631 4.319", "Si -4.308 7.658 4.331", "Si 6.991 1.100 4.378", "Si -0.546 1.108 4.443", "Si 3.198 1.106 4.467", "Si -0.496 5.486 5.729", "Si 3.193 5.467 5.736", "Si 6.952 5.529 5.767", "Si 1.352 8.719 5.799", "Si 8.879 2.174 5.831", "Si -2.404 8.722 5.866", "Si 5.092 2.167 5.893", "Si 5.060 8.783 5.900", "Si 1.329 2.123 5.939", "Co -2.420 4.430 6.426", "Co 1.366 4.392 6.612", "Co 5.077 4.428 6.613", "Co 3.158 7.601 6.619", "Co -0.488 7.610 6.636", "Co -4.315 7.725 6.660", "Co 7.069 1.106 6.804", "Co 3.183 1.049 6.895", "Co -0.597 1.121 6.962", "Si 7.010 3.346 7.090", "Si -0.562 3.388 7.130", "Si 5.069 6.597 7.145", "Si -2.434 6.550 7.155", "Si 3.206 3.270 7.266", "Si -0.496 9.777 7.283", "Si 1.324 6.479 7.476", "Si 3.199 9.603 7.598", "Si -4.337 9.766 7.760", "Si -2.421 4.137 8.722", "Si 5.204 3.744 8.781", "Si 3.213 7.239 8.871", "Si -0.650 7.292 8.898", "Si 1.436 4.227 8.901", "Si -4.495 7.434 8.922", "Si 6.933 0.534 9.030", "Si -0.769 0.743 9.223", "Co 7.138 2.750 9.230", "Co 5.086 5.913 9.251", "Co -0.530 3.064 9.299", "Co -2.575 6.256 9.365", "Co 3.393 2.550 9.406", "Co -0.972 9.549 9.446", "Co 1.451 6.289 10.060", "Co 2.925 9.106 10.142", "Si 6.998 4.895 10.189", "Co -4.771 9.508 10.258", "Si -0.733 5.211 10.275", "Si 5.443 1.799 10.334", "Si 8.947 2.139 10.337", "Si 3.567 4.582 10.348", "Si 1.216 2.330 10.412", "Si -2.870 8.135 10.481", "Si 4.936 7.780 10.497", "Si 0.635 8.428 10.520", "Si 2.976 0.734 10.593", "N 7.063 4.784 12.049", "N -1.035 5.357 12.096", "N 6.038 1.763 12.119", "N 9.173 2.377 12.121", "N 3.966 4.132 12.125", "N 1.086 3.035 12.145", "N 1.903 6.199 12.197", "N 4.961 7.140 12.201", "N -0.078 8.468 12.217", "N 2.768 9.252 12.235", "N -3.105 7.758 12.254", "N 0.237 0.182 12.295", "N 3.210 0.928 12.378", "Al -2.793 5.939 12.636", "Al 7.436 2.987 12.637", "Al -0.687 3.574 12.655", "Al 5.332 5.337 12.670", "Al 9.757 0.630 12.738", "Al 3.151 7.503 12.740", "Al 0.228 6.672 12.748", "Al 2.238 4.473 12.765", "Al 4.385 2.331 12.797", "Al 1.096 9.822 12.799", "Al -4.917 8.268 12.814", "Al -1.821 8.988 12.861", "Al 1.471 1.367 12.931", "N -2.843 5.942 14.566", "N 7.521 2.973 14.566", "N -0.687 3.666 14.574", "N 5.369 5.243 14.592", "N 0.163 6.708 14.648", "N 2.309 4.448 14.656", "N 3.210 7.477 14.657", "N 9.738 0.704 14.657", "N 1.045 9.774 14.678", "N 4.484 2.267 14.679", "N -4.977 8.206 14.701", "N -1.940 8.974 14.719", "N 1.485 1.446 14.778", "Al -1.126 5.423 15.184", "Al 7.109 4.725 15.188", "Al -2.007 2.448 15.204", "Al 1.914 6.220 15.215", "Al 2.790 9.238 15.239", "Al 4.952 6.988 15.239", "Al 6.229 1.752 15.247", "Al -3.252 7.692 15.250", "Al 4.062 4.012 15.251", "Al -0.219 8.472 15.258", "Al 1.029 3.199 15.278", "Al 0.177 0.188 15.296", "Al 3.228 0.964 15.300", "N -1.122 5.434 17.076", "N 1.925 6.228 17.102", "N 7.120 4.714 17.103", "N -1.990 2.459 17.117", "N -0.252 8.473 17.129", "N 2.778 9.242 17.140", "N 4.950 6.982 17.143", "N 6.238 1.726 17.143", "N -3.282 7.696 17.147", "N 4.080 3.991 17.147", "N 1.050 3.214 17.166", "N 3.217 0.954 17.186", "N 0.177 0.200 17.190", "Al 0.178 6.705 17.630", "Al -2.833 5.947 17.710", "Al 7.559 2.960 17.714", "Al 3.208 7.491 17.718", "Al 1.037 9.721 17.719", "Al 5.395 5.238 17.721", "Al -0.684 3.704 17.727", "Al 2.338 4.493 17.728", "Al 4.501 2.228 17.736", "Al -1.990 8.951 17.737", "Al 9.720 0.711 17.766", "Al -5.017 8.216 17.770", "Al 1.475 1.456 17.781", "N 0.176 6.709 19.482", "N -2.798 5.924 19.609", "N 0.988 9.700 19.614", "N 7.559 2.936 19.614", "N 5.415 5.240 19.620", "N 3.190 7.514 19.621", "N -0.649 3.712 19.625", "N 2.351 4.533 19.625", "N 4.488 2.232 19.630", "N -2.012 8.928 19.637", "N 9.715 0.719 19.677", "N -5.023 8.213 19.681", "N 1.488 1.466 19.693", "Al 6.229 1.706 20.177", "Al 7.144 4.700 20.184", "Al 4.090 4.000 20.186", "Al -0.272 8.388 20.196", "Al 1.856 6.281 20.202", "Al -1.040 5.482 20.207", "Al 4.889 6.960 20.266", "Al -1.973 2.517 20.271", "Al 3.259 0.918 20.273", "Al 1.117 3.248 20.291", "Al 2.716 9.279 20.291", "Al -3.301 7.631 20.295", "Al 0.179 0.210 20.400", "Si 2.111 7.807 22.468", "Si -1.710 7.852 22.473", "Si 0.177 4.501 22.486", "Si -5.459 7.832 22.547", "Si -1.660 1.294 22.553", "Si 2.057 1.276 22.568", "Si 5.848 1.311 22.583", "Si -3.594 4.557 22.588", "Si 3.943 4.515 22.590", "Co 0.189 6.721 22.590"]}, "notes_on_the_results": {"doubts": ["For the cell that is parted in the wire our DFT code warned of changed_order (in r²SCAN and r²SCAN+rVV10)."]}, "run_times": ["search for the interface's forms with the learned potentials PET-MAD-XS and PET-MAD, 3 runs (185 atoms): 1,039 to 3,290 s each on 16 vCPUs (AMD EPYC).", "r²SCAN relaxation of a bulk crystal, in our DFT code, 2 runs (4 to 12 atoms): 14 to 15 s each on 8 vCPUs (AMD EPYC).", "r²SCAN relaxation, in our DFT code, 7 runs (179 to 188 atoms): 76 to 251 s each on 16 vCPUs (AMD EPYC).", "r²SCAN relaxation, in our DFT code, 13 runs (182 to 212 atoms): 9 to 50 s each on one H200.", "anneals by molecular dynamics, and relaxations with a learned potential, and not DFT, 3 runs (182 to 188 atoms): 390 to 568 s each on one shared H100.", "r²SCAN relaxation, in our DFT code, 3 runs (188 to 212 atoms): 13 to 27 s each on one H100.", "r²SCAN single point, in our DFT code, 7 runs (185 to 212 atoms): 11 to 127 s each on one H200.", "r²SCAN single point, in our DFT code, 2 runs (185 to 212 atoms): 14 to 148 s each on one H100.", "search for the second interface's translation with the learned potential PET-MAD (212 atoms): 281 s on 8 vCPUs (AMD EPYC).", "r²SCAN+rVV10 relaxation of a bulk crystal, in our DFT code (12 atoms): 20 s on 8 vCPUs (AMD EPYC).", "r²SCAN+rVV10 single point, in our DFT code, 3 runs (212 atoms): 64 to 120 s each on one H200.", "PBEsol relaxation of a bulk crystal, in our DFT code (12 atoms): 17 s on 8 vCPUs (AMD EPYC).", "PBEsol single point, in our DFT code, 4 runs (212 atoms): 24 to 89 s each on one H200.", "RPBE relaxation of a bulk crystal, in our DFT code (12 atoms): 17 s on 8 vCPUs (AMD EPYC).", "RPBE single point, in our DFT code, 3 runs (212 atoms): 24 to 115 s each on one H200.", "RPBE single point, in our DFT code (212 atoms): 40 s on one H100.", "r²SCAN+rVV10 single point, in our DFT code (212 atoms): 114 s on one H100.", "r²SCAN relaxation, in our DFT code, 4 runs (212 to 316 atoms): 101 to 555 s each on 32 vCPUs (AMD EPYC, Intel Xeon)."]}